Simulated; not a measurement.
{"formula": "Ra2HOAt", "space_group": "C2/m", "property": "orbital make-up of the electronic states", "method": {"name": "r²SCAN+rVV10, with Löwdin's projections of the states", "program": "our DFT code", "known_error": "In our tests on 61 crystals, our DFT code and VASP agreed within 0.05 eV on a centre and 1 point on a share nine times in ten, but another choice of orbitals often changes a share by 10 to 60% of itself, and typically moves a centre by 0.1 eV, or by 0.3 for an early metal's d and 0.7 for a metal's p."}, "notes": ["Our DFT code projects the states on free atoms' orbitals, made orthogonal by Löwdin's method, and our own script averages over energy, so counts and shares are approximate.", "A shell's centre is the mean energy of the middle 80% of its filled states, over all its element's atoms, and its marks are the means around their 10% and 90% points. Its count includes its share of the bonds, so a formally empty shell has one too.", "What a shell has below the lowest energy that is counted, as in the 2s bands of N, O and F, is left out, so its count can be short.", "Energies are from the valence-band top, and states are counted down to −12 eV. A shell may have gaps between its marks, so its centre is a mean and needn't be a level. Weight in a distant band can pull a mark far out, and the centre too.", "The shares of the highest filled and the lowest empty state are means over any states that are degenerate with them. Those within 0.3 eV can differ, since a flatter band nearby can outweigh that state.", "The rest of the states lies in shells that aren't named, such as most elements' outer s, or in no orbital, as between the atoms. At the lowest empty state it is so large that the named shells are a poor description. Most metals' empty p shells aren't projected on, so their neighbours' counts and shares take in part of that weight.", "The empty d shell of Ra is projected on for the shares, and not for the counts.", "The d shell of Ra is wide enough to take in part of the neighbours' states, so its weight in the filled states can be too high.", "These states are calculated without spin–orbit coupling, which would split At 6p.", "The remaining notes are on the crystal's structure and ground state.", "Nearly all the compounds of At and Ra from which the hull is built are copies of like elements' compounds, so a missing competing phase is likelier than usual.", "Spin–orbit coupling, left out unless a result names it, is strong in At. In our r²SCAN tests it raised four astatides' formation energies by 0.2 eV per At atom, lowered KAtF₄'s by as much, and narrowed the astatides' gaps by up to 0.9 eV.", "The gap in r²SCAN+rVV10 is typically 20 to 30% too narrow, by our tests."], "structure": {"cell": {"a": 14.638, "b": 4.487, "c": 10.971, "beta": 119}, "sites": [["Ra", "4i", 0.0395, 0, 0.3044], ["Ra", "4i", 0.3508, 0, 0.9445], ["O", "4i", 0.4667, 0, 0.825], ["H", "4i", 0.1488, 0, 0.9265], ["At", "4i", 0.3307, 0, 0.3615]], "relaxed_in": "r²SCAN+rVV10", "starting_structure": "a guess, made by putting other elements into another crystal's structure, with its cell estimated from like compounds, by learned potentials and a fit to DFT's volumes"}, "values": {"filled_shells": {"O 2p": {"electrons_per_atom": 5.5, "centre_eV": -0.68, "lower_mark_eV": -2.2, "upper_mark_eV": -0.3}, "H 1s": {"electrons_per_atom": 1.7, "centre_eV": -0.98, "lower_mark_eV": -4.1, "upper_mark_eV": -0.2}, "At 6p": {"electrons_per_atom": 5.7, "centre_eV": -1.84, "lower_mark_eV": -2.5, "upper_mark_eV": -1.0}}, "shares_within_0.3_eV_of_the_valence_band_top_percent": {"O 2p": 57, "H 1s": 19, "Ra 6d": 11, "At 6p": 3, "the rest": 10}, "shares_within_0.3_eV_of_the_conduction_band_bottom_percent": {"Ra 6d": 59, "H 1s": 5, "O 2p": 3, "At 6p": 2, "the rest": 31}, "shares_of_the_highest_filled_state_percent": {"O 2p": 57, "H 1s": 23, "Ra 6d": 8, "At 6p": 2, "the rest": 10}, "shares_of_the_lowest_empty_state_percent": {"Ra 6d": 23, "O 2p": 2, "the rest": 75}}, "ground_state": {"method": "r²SCAN+rVV10", "program": "our DFT code", "energy_above_hull_meV_per_atom": 0, "magnetic_order": "none"}, "run_times": {"this_property": ["Our DFT code, r²SCAN+rVV10 single point with density of states, 2 runs (10 atoms, 6×6×6 k-mesh, 14×14×14 k-mesh for the density of states): 3.2 to 4.9 min each on 16 vCPUs (Intel Xeon).", "Of these, the runs added for the analysis of the shells (methods run: r²SCAN+rVV10) used 52 vCPU-minutes.", "Of these, the runs added for the analysis of the band edges (methods run: r²SCAN+rVV10) used 78 vCPU-minutes.", "A calculation may also rest on runs that weren't added for it."]}}